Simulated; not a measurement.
{"material": "P4/mmm NbIr(100) on Cmcm CaPtO₃(010)", "family": "metals on semiconductors and insulators", "design": {"substrate": "CaPtO3", "film": "NbIr", "fit": 1}, "method": "One abrupt interface between two stoichiometric slabs in vacuum, at 0 K, with the film strained to the substrate. Indices are on the axes of each space group's standard setting. Each crystal was relaxed beforehand in r²SCAN+rVV10 in VASP. The learned potential PET-MAD ranked its faces and endings, and with D3 chose the arrangement, and but for magnetic metals and some other magnets set the film's thinning and inner displacements and each slab's far face, which DFT holds as they are. r²SCAN+rVV10 in our DFT code (PAW, 480 eV, dipole correction) relaxed up to 6 Å on each side of the interface, and the same atoms of each slab alone, for up to three pairs of endings. The values are those of the pair with the highest work of separation less the cost of its two cuts, which is the potential's less what the bare slabs gain in DFT. Band edges are those of the unstrained bulk crystals in HSE06, plus any spin–orbit shift from r²SCAN in VASP, lined up by the atoms' potentials in each slab's middle, and followed to the interface along any field there.", "check_against_measurements": {"summary": "The barriers were compared with published measurements on 249 pairs, whatever face was measured and with a pair's two barriers related by its measured gap, and were 0.45 eV off for electrons and 0.53 for holes (root mean square), with the largest misses on wide gaps. Their differences between two substrates under one metal beat predicting none, though for electrons only narrowly without the gaps of over 5 eV, but those between two metals on one substrate didn't: they were 0.44 eV off against 0.38, though 70% of those measured at 0.2 eV or more had the right sign. The works were compared with those of 62 pairs, mostly from liquid drops on ceramics or glass and then raised by 28% (the median by which the solid metals' calculated surface energies exceed their liquids' measured surface tensions), and were 0.76 J/m² too high on average, most of all on nitrides, SiC and diamond, and their differences were worse than predicting none (1.04 against 0.54 J/m²). The dipole is unchecked. Where two metals' barriers were calculated to differ by 0.65 eV or more, the measured difference was typically a third of that, so a ranking of metals is the calculation's, and may not hold in real contacts. The 25 electron barriers that were calculated at 0.6 eV or less, with 1.5 eV or more for holes, were 0.5 eV too low on average. About a fifth of the library was added after this comparison: most of its magnets, ordered alloys and semimetals, every crystal of over 24 atoms, and those with Pr, Nd or a noble gas. Eleven electron barriers with those metals, seven of them Cr's, were then 0.77 eV off, or 0.43 without Cr on BN, which was 2.2 eV too low. Three more were stopped unfinished.", "properties": {"electron barrier": {"bar": "missed, with an error in a change of substrate of 0.63 eV, against a bar of 0.40 and 1.31 for predicting no change", "least_change_taken_as_resolved": "0.65 eV"}, "hole barrier": {"bar": "missed, with an error in a change of substrate of 0.80 eV, against a bar of 0.40 and 1.71 for predicting no change", "least_change_taken_as_resolved": "0.8 eV"}}, "failed": {"a barrier's change between two metals on one substrate": "an error of 0.44 eV, against a bar of 0.40 and 0.38 for predicting no change", "work of separation": "an error in a change of 1.04 J/m², against a bar of 0.45 and 0.54 for predicting no change"}}, "known_limit": "Against measurements of liquid metals on crystals with a gap, this method's works of separation did worse than predicting no change. They are those of ideal, clean faces, and can be many times the measured ones, above all on diamond, SiC and nitrides. Our DFT code often warns that a k-mesh, which is shifted off Γ, lacks the crystal's symmetry. For 107 bulk crystals with that warning, the HSE06 gaps were within 0.1 eV of VASP's. Its effect on the slabs is untested.", "warnings": ["Nothing tests how far the two crystals would react in time, or whether this interface could be grown. Other faces, endings or oxygen contents can give very different values."], "caution": "Some of these results are doubtful; see the notes after them.", "substrate": {"formula": "CaPtO3", "space_group": "Cmcm", "lattice_lengths_A": [3.142, 9.849, 7.357], "face": "(010)", "cells_in_the_ending": 1, "outer_planes_before_relaxing": "O, Pt at 1.3 Å, O at 2.1 Å, O at 2.5 Å (the cut goes through a plane of O₂, and leaves it partly filled, with O)", "on_the_relaxed_bare_face": "each element's outermost atom lies at a depth of 0.0 Å for O, 1.2 Å for Pt and 3.6 Å for Ca", "hse06_gap_eV": 3.11, "r2scan_rvv10_gap_without_spin_orbit_coupling_eV": 1.64, "spin_orbit_coupling_included": true, "bare_ionisation_energy_eV": 9.02, "bare_electron_affinity_eV": 5.91}, "film": {"formula": "NbIr", "space_group": "P4/mmm", "lattice_lengths_A": [2.853, 2.853, 3.857], "face": "(100)", "cells_in_the_ending": 1, "outer_planes_before_relaxing": "Nb, Ir at 1.4 Å, Nb at 2.9 Å", "on_the_relaxed_bare_face": "each element's outermost atom lies at a depth of 0.0 Å for Nb and 1.3 Å for Ir", "note": "The lattice lengths are the unstrained crystal's, and the bare levels the strained film's.", "bare_work_function_eV": 3.78}, "fit": "6 cells of NbIr(100) on 3 of CaPtO₃(010), with [001] along [10-1], in 69.3 Å² and 210 atoms; the film is strained by +4.6% and +0.4% in the plane and −2.1% along its normal", "values": {"electron_barrier_eV": 0.59, "hole_barrier_eV": 2.52, "work_of_separation_J_per_m2": 5.71, "shortest_distance_across_A": 1.82, "interface_dipole_eV": -2.71}, "standard_errors": {"electron_barrier_eV": 0.2, "hole_barrier_eV": 0.2, "interface_dipole_eV": 0.2}, "definitions": {"electron_barrier_eV": "The substrate's conduction edge less the Fermi level.", "hole_barrier_eV": "The Fermi level less the substrate's valence edge.", "work_of_separation_J_per_m2": "The energy to part the interface into two relaxed slabs, with the film still strained.", "shortest_distance_across_A": "The shortest distance between an atom of the substrate and one of the film.", "interface_dipole_eV": "How far joining raises the film's levels against the substrate's, from where a common vacuum level puts them.", "standard_errors": "Rough allowances for tied endings, a field in a slab, charge in r²SCAN's bands or a semimetal's gap on the k-mesh. They aren't statistical, and leave out the method's own error."}, "search": ["the learned potential PET-MAD, with D3's dispersion, relaxed 48 placings of 6 pairs of endings, and has a work of separation of 6.06 J/m² for this one", "CaPtO₃ ends, before relaxing and in one cell of its face, in O, Pt at 1.3 Å, O at 2.1 Å, O at 2.5 Å (the cut goes through a plane of O₂, and leaves it partly filled, with O)", "NbIr ends, before relaxing and in one cell of its face, in Nb, Ir at 1.4 Å, Nb at 2.9 Å", "NbIr's (100) is (110) on the fcc-like axes that are often used for it"], "other_endings": ["in the same DFT with CaPtO₃ ending in Ca, O₂ at 1.2 Å, O at 1.6 Å, Pt₂ at 2.5 Å (the cut goes through a plane of Ca₂, and leaves it partly filled, with Ca), which ranks 0.61 J/m² behind: electron barrier 1.46 eV, hole barrier 1.65 eV, dipole +1.75 eV and work of separation 5.14 J/m², with a bare ionisation energy of 3.68 eV for CaPtO₃ and Nb–O nearest across (its joined cell's furthest atom, of Ca, moved 2.37 Å; less sure, for a field in a slab, states deep in a bare slab's gap, a rearranged joined cell and the start of a reaction or of mixing)"], "bonding": "shortest distance across 1.82 Å (Nb–O, the film's atom first); contacts within 1.17 times their covalent radii and 0.7 Å of both atoms' shortest: Nb–O 14.4 per nm² at 1.82–2.21 Å, Nb–Pt 4.3 per nm² at 2.54–2.63 Å, Ir–Pt 4.3 per nm² at 2.54–3.03 Å", "structure": {"cell_A": [[3.142, 7.357, 0.0], [-9.426, 0.0, 0.0], [0.0, 0.0, 53.76]], "symbols": "O Pt O O Ca Ca O O O Pt Pt O O O Ca Ca O O O Pt Pt O O O Ca Ca O O O Pt Pt O O O Ca Ca O O O Pt Pt O O O Ca Ca O O Pt O O Pt O O Ca Ca O O O Pt Pt O O O Ca Ca O O O Pt Pt O O O Ca Ca O O O Pt Pt O O O Ca Ca O O O Pt Pt O O O Ca Ca O O Pt O O Pt O O Ca Ca O O O Pt Pt O O O Ca Ca O O O Pt Pt O O O Ca Ca O O O Pt Pt O O O Ca Ca O O O Pt Pt O O O Ca Ca O O Pt O Ir Nb Ir Nb Ir Nb Ir Nb Ir Nb Ir Nb Ir Nb Ir Nb Ir Nb Ir Nb Ir Nb Ir Nb Ir Nb Ir Nb Ir Nb Ir Nb Ir Nb Ir Nb Ir Nb Ir Nb Ir Nb Ir Nb Ir Nb Ir Nb Ir Nb Ir Nb Ir Nb Ir Nb Ir Nb Ir Nb", "substrate_atoms": 150, "positions_from_the_learned_potential_A": [[-3.14, 3.96, 7.15], [-4.71, 3.8, 8.3], [-4.71, 5.51, 9.25], [-6.28, 3.21, 9.57], [-4.71, 2.01, 10.81], [-6.28, 5.41, 10.78], [-4.71, 7.07, 11.89], [-4.71, 4.04, 12.0], [-6.29, 1.84, 12.41], [-6.28, 3.68, 13.25], [-6.28, 0.0, 13.21], [-6.28, 5.52, 14.04], [-4.71, 0.35, 14.49], [-4.71, 3.33, 14.49], [-3.14, 1.84, 15.67], [-4.71, 5.52, 15.7], [-6.28, 7.01, 16.88], [-6.28, 4.03, 16.88], [-4.71, 1.84, 17.33], [-4.71, 3.68, 18.15], [-4.71, 0.0, 18.15], [-4.71, 5.52, 18.96], [-6.28, 0.35, 19.42], [-6.28, 3.33, 19.42], [-4.71, 1.84, 20.6], [-6.28, 5.52, 20.62], [-4.71, 7.01, 21.8], [-4.71, 4.03, 21.8], [-6.28, 1.84, 22.25], [-6.28, 3.68, 23.07], [-6.28, 0.0, 23.07], [-6.28, 5.52, 23.89], [-4.71, 0.35, 24.34], [-4.71, 3.33, 24.34], [-3.14, 1.84, 25.52], [-4.71, 5.52, 25.54], [-6.28, 7.01, 26.72], [-6.28, 4.03, 26.72], [-4.71, 1.84, 27.18], [-4.72, 3.68, 27.96], [-4.71, 0.0, 27.99], [-4.72, 5.51, 28.81], [-3.15, 0.35, 29.31], [-3.14, 3.29, 29.2], [-4.63, 2.07, 30.32], [-6.26, 5.53, 30.46], [-4.42, 6.85, 31.51], [-2.57, 3.39, 31.85], [-5.75, 0.23, 32.13], [-4.02, 1.24, 32.36], [0.0, 3.96, 7.15], [-1.57, 3.8, 8.3], [-1.57, 5.51, 9.25], [-3.14, 3.21, 9.57], [-1.57, 2.01, 10.81], [-3.14, 5.41, 10.78], [-1.57, 7.07, 11.89], [-1.57, 4.04, 12.0], [-3.14, 1.84, 12.41], [-3.14, 3.68, 13.25], [-3.14, 0.0, 13.21], [-3.14, 5.52, 14.04], [-1.57, 0.35, 14.49], [-1.57, 3.33, 14.49], [-0.0, 1.84, 15.67], [-1.57, 5.52, 15.7], [-3.14, 7.01, 16.88], [-3.14, 4.03, 16.88], [-1.57, 1.84, 17.33], [-1.57, 3.68, 18.15], [-1.57, 0.0, 18.15], [-1.57, 5.52, 18.96], [-3.14, 0.35, 19.42], [-3.14, 3.33, 19.42], [-1.57, 1.84, 20.6], [-3.14, 5.52, 20.62], [-1.57, 7.01, 21.8], [-1.57, 4.03, 21.8], [-3.14, 1.84, 22.25], [-3.14, 3.68, 23.07], [-3.14, 0.0, 23.07], [-3.14, 5.52, 23.89], [-1.57, 0.35, 24.34], [-1.57, 3.33, 24.34], [-0.0, 1.84, 25.52], [-1.57, 5.52, 25.54], [-3.14, 7.01, 26.72], [-3.14, 4.03, 26.72], [-1.57, 1.84, 27.18], [-1.57, 3.68, 27.96], [-1.57, 0.0, 28.0], [-1.64, 5.51, 28.8], [-0.01, 0.35, 29.31], [-0.01, 3.33, 29.27], [-1.54, 1.88, 30.34], [-3.18, 5.25, 30.47], [-1.55, 5.88, 32.04], [0.07, 2.39, 31.93], [1.29, 6.93, 32.65], [-1.88, 1.27, 33.7], [-6.28, 3.96, 7.15], [1.57, 3.8, 8.3], [1.57, 5.51, 9.25], [0.0, 3.21, 9.57], [-7.86, 2.01, 10.81], [0.0, 5.41, 10.78], [1.57, 7.07, 11.89], [1.57, 4.04, 12.0], [-0.0, 1.84, 12.41], [0.0, 3.68, 13.25], [-0.0, 0.0, 13.21], [-0.0, 5.52, 14.04], [-7.86, 0.35, 14.49], [-7.86, 3.33, 14.49], [-6.28, 1.84, 15.67], [1.57, 5.52, 15.7], [0.0, 7.01, 16.88], [0.0, 4.03, 16.88], [-7.86, 1.84, 17.33], [1.57, 3.68, 18.15], [-7.86, 0.0, 18.15], [1.57, 5.52, 18.96], [-0.0, 0.35, 19.42], [-0.0, 3.33, 19.42], [-7.86, 1.84, 20.6], [0.0, 5.52, 20.62], [1.57, 7.01, 21.8], [1.57, 4.03, 21.8], [-0.0, 1.84, 22.25], [-0.0, 3.68, 23.07], [0.0, 0.0, 23.07], [-0.0, 5.52, 23.89], [-7.86, 0.35, 24.34], [-7.86, 3.33, 24.34], [-6.28, 1.84, 25.52], [1.57, 5.52, 25.54], [-0.0, 7.01, 26.72], [-0.0, 4.03, 26.72], [-7.86, 1.84, 27.18], [1.57, 3.68, 27.99], [-4.7, 7.36, 28.0], [1.6, 5.52, 28.82], [-6.25, 0.37, 29.26], [-6.31, 3.34, 29.29], [-7.81, 1.7, 30.42], [-0.03, 5.48, 30.35], [1.39, 4.96, 32.09], [-5.27, 3.87, 31.93], [-5.54, 6.41, 33.27], [-6.88, 1.75, 32.8], [-6.34, 6.24, 46.61], [-5.82, 3.8, 45.5], [-6.35, 6.24, 43.95], [-5.82, 3.79, 42.57], [-6.35, 6.24, 41.15], [-5.82, 3.79, 39.76], [-6.35, 6.23, 38.4], [-5.84, 3.87, 36.88], [-6.33, 6.11, 35.66], [-5.86, 3.34, 33.63], [-7.91, 2.56, 46.61], [-7.39, 0.12, 45.5], [-7.92, 2.56, 43.95], [-7.39, 0.11, 42.57], [-7.92, 2.56, 41.15], [-7.39, 0.11, 39.76], [-7.91, 2.57, 38.36], [-7.31, 0.09, 37.1], [-7.88, 2.53, 35.61], [-6.85, 0.26, 34.49], [-2.67, 0.11, 46.61], [0.99, 5.02, 45.5], [-2.68, 0.11, 43.95], [0.99, 5.02, 42.57], [-2.68, 0.11, 41.15], [0.99, 5.02, 39.76], [-2.67, 0.16, 38.31], [0.89, 5.05, 36.99], [0.45, 7.25, 35.54], [1.3, 4.8, 34.1], [-1.1, 3.79, 46.61], [-0.58, 1.34, 45.5], [-1.11, 3.79, 43.95], [-0.59, 1.34, 42.57], [-1.11, 3.79, 41.15], [-0.59, 1.34, 39.76], [-1.11, 3.73, 38.29], [-0.49, 1.19, 36.92], [-1.01, 3.69, 35.33], [0.02, 1.7, 33.59], [-5.29, 1.33, 46.61], [-1.63, 6.25, 45.5], [-5.3, 1.34, 43.95], [-1.63, 6.24, 42.57], [-5.3, 1.34, 41.15], [-1.63, 6.24, 39.76], [-5.25, 1.37, 38.35], [-1.68, 6.25, 36.91], [-5.02, 1.53, 35.61], [-1.31, 5.91, 34.01], [-3.72, 5.01, 46.61], [-3.2, 2.57, 45.5], [-3.73, 5.01, 43.95], [-3.2, 2.57, 42.57], [-3.73, 5.02, 41.15], [-3.2, 2.56, 39.76], [-3.74, 4.95, 38.28], [-3.03, 2.62, 36.86], [-3.69, 4.92, 35.29], [-3.14, 2.8, 33.47]], "relaxed_positions_A": [[-3.14, 3.96, 7.15], [-4.71, 3.8, 8.3], [-4.71, 5.51, 9.25], [-6.28, 3.21, 9.57], [-4.71, 2.01, 10.81], [-6.28, 5.41, 10.78], [-4.71, 7.07, 11.89], [-4.71, 4.04, 12.0], [-6.29, 1.84, 12.41], [-6.28, 3.68, 13.25], [-6.28, 0.0, 13.21], [-6.28, 5.52, 14.04], [-4.71, 0.35, 14.49], [-4.71, 3.33, 14.49], [-3.14, 1.84, 15.67], [-4.71, 5.52, 15.7], [-6.28, 7.01, 16.88], [-6.28, 4.03, 16.88], [-4.71, 1.84, 17.33], [-4.71, 3.68, 18.15], [-4.71, 0.0, 18.15], [-4.71, 5.52, 18.96], [-6.28, 0.35, 19.42], [-6.28, 3.33, 19.42], [-4.71, 1.84, 20.6], [-6.28, 5.52, 20.62], [-4.71, 7.01, 21.8], [-4.71, 4.03, 21.8], [-6.28, 1.84, 22.25], [-6.28, 3.68, 23.07], [-6.28, 0.0, 23.07], [-6.28, 5.52, 23.89], [-4.71, 0.35, 24.34], [-4.71, 3.33, 24.34], [-3.14, 1.84, 25.52], [-4.71, 5.52, 25.54], [-6.28, 7.01, 26.72], [-6.28, 4.03, 26.72], [-4.71, 1.84, 27.18], [-4.72, 3.68, 27.97], [-4.71, 0.01, 28.0], [-4.7, 5.5, 28.81], [-3.14, 0.37, 29.3], [-3.13, 3.28, 29.19], [-4.58, 2.21, 30.55], [-6.27, 5.54, 30.48], [-4.45, 6.88, 31.44], [-2.69, 3.32, 31.84], [-5.78, 0.24, 32.11], [-4.06, 1.2, 32.5], [0.0, 3.96, 7.15], [-1.57, 3.8, 8.3], [-1.57, 5.51, 9.25], [-3.14, 3.21, 9.57], [-1.57, 2.01, 10.81], [-3.14, 5.41, 10.78], [-1.57, 7.07, 11.89], [-1.57, 4.04, 12.0], [-3.14, 1.84, 12.41], [-3.14, 3.68, 13.25], [-3.14, 0.0, 13.21], [-3.14, 5.52, 14.04], [-1.57, 0.35, 14.49], [-1.57, 3.33, 14.49], [0.0, 1.84, 15.67], [-1.57, 5.52, 15.7], [-3.14, 7.01, 16.88], [-3.14, 4.03, 16.88], [-1.57, 1.84, 17.33], [-1.57, 3.68, 18.15], [-1.57, 0.0, 18.15], [-1.57, 5.52, 18.96], [-3.14, 0.35, 19.42], [-3.14, 3.33, 19.42], [-1.57, 1.84, 20.6], [-3.14, 5.52, 20.62], [-1.57, 7.01, 21.8], [-1.57, 4.03, 21.8], [-3.14, 1.84, 22.25], [-3.14, 3.68, 23.07], [-3.14, 0.0, 23.07], [-3.14, 5.52, 23.89], [-1.57, 0.35, 24.34], [-1.57, 3.33, 24.34], [0.0, 1.84, 25.52], [-1.57, 5.52, 25.54], [-3.14, 7.01, 26.72], [-3.14, 4.03, 26.72], [-1.57, 1.84, 27.18], [-1.57, 3.68, 27.97], [-1.57, 0.01, 27.99], [-1.65, 5.52, 28.8], [-0.01, 0.36, 29.29], [-0.01, 3.33, 29.25], [-1.53, 1.87, 30.4], [-3.19, 5.23, 30.53], [-1.54, 5.89, 31.99], [0.07, 2.43, 31.91], [1.35, 6.97, 32.64], [-1.81, 1.26, 33.71], [-6.28, 3.96, 7.15], [1.57, 3.8, 8.3], [1.57, 5.51, 9.25], [0.0, 3.21, 9.57], [-7.86, 2.01, 10.81], [0.0, 5.41, 10.78], [1.57, 7.07, 11.89], [1.57, 4.04, 12.0], [-0.0, 1.84, 12.41], [0.0, 3.68, 13.25], [-0.0, 0.0, 13.21], [0.0, 5.52, 14.04], [-7.86, 0.35, 14.49], [-7.86, 3.33, 14.49], [-6.28, 1.84, 15.67], [1.57, 5.52, 15.7], [0.0, 7.01, 16.88], [0.0, 4.03, 16.88], [-7.86, 1.84, 17.33], [1.57, 3.68, 18.15], [-7.86, 0.0, 18.15], [1.57, 5.52, 18.96], [0.0, 0.35, 19.42], [0.0, 3.33, 19.42], [-7.86, 1.84, 20.6], [0.0, 5.52, 20.62], [1.57, 7.01, 21.8], [1.57, 4.03, 21.8], [0.0, 1.84, 22.25], [0.0, 3.68, 23.07], [0.0, 0.0, 23.07], [0.0, 5.52, 23.89], [-7.86, 0.35, 24.34], [-7.86, 3.33, 24.34], [-6.28, 1.84, 25.52], [1.57, 5.52, 25.54], [0.0, 7.01, 26.72], [0.0, 4.03, 26.72], [-7.86, 1.84, 27.18], [1.57, 3.68, 27.99], [-4.7, 7.35, 28.01], [1.6, 5.52, 28.8], [-6.24, 0.38, 29.25], [-6.3, 3.33, 29.27], [-7.79, 1.72, 30.46], [-0.03, 5.53, 30.35], [1.36, 5.01, 32.04], [-5.38, 3.89, 32.0], [-5.47, 6.32, 33.22], [-6.91, 1.73, 32.88], [-6.33, 6.19, 46.57], [-5.81, 3.75, 45.45], [-6.34, 6.19, 43.9], [-5.81, 3.74, 42.52], [-6.34, 6.19, 41.1], [-5.81, 3.74, 39.71], [-6.36, 6.18, 38.35], [-5.82, 3.79, 36.89], [-6.31, 5.99, 35.6], [-5.84, 3.43, 33.8], [-7.9, 2.51, 46.57], [-7.38, 0.07, 45.45], [-7.91, 2.51, 43.9], [-7.38, 0.06, 42.52], [-7.91, 2.51, 41.1], [-7.38, 0.06, 39.71], [-7.92, 2.52, 38.33], [-7.37, 0.04, 37.09], [-7.9, 2.52, 35.61], [-6.85, 0.27, 34.51], [-2.66, 0.06, 46.57], [1.0, 4.97, 45.45], [-2.67, 0.06, 43.9], [1.0, 4.97, 42.52], [-2.67, 0.06, 41.1], [1.0, 4.97, 39.71], [-2.68, 0.09, 38.29], [0.91, 5.03, 36.97], [0.46, 7.23, 35.51], [1.23, 4.78, 34.03], [-1.09, 3.74, 46.57], [-0.57, 1.29, 45.45], [-1.1, 3.74, 43.9], [-0.57, 1.29, 42.52], [-1.1, 3.74, 41.1], [-0.57, 1.29, 39.71], [-1.1, 3.73, 38.27], [-0.55, 1.15, 36.88], [-1.04, 3.68, 35.34], [0.09, 1.72, 33.59], [-5.28, 1.28, 46.57], [-1.62, 6.2, 45.45], [-5.29, 1.28, 43.9], [-1.62, 6.19, 42.52], [-5.29, 1.29, 41.1], [-1.62, 6.19, 39.71], [-5.28, 1.29, 38.33], [-1.67, 6.17, 36.9], [-5.01, 1.42, 35.63], [-1.33, 5.93, 33.98], [-3.71, 4.96, 46.57], [-3.19, 2.52, 45.45], [-3.72, 4.96, 43.9], [-3.19, 2.52, 42.52], [-3.72, 4.97, 41.1], [-3.19, 2.51, 39.71], [-3.73, 4.93, 38.27], [-3.03, 2.59, 36.89], [-3.71, 4.9, 35.24], [-3.1, 2.79, 33.56]], "largest_force_eV_per_A": 0.077}, "notes_on_the_results": {"warnings": ["Alone, the slab of CaPtO₃ has states deep in its gap, as a face that isn't fully reconstructed does. Its bare levels, the dipole and the work may therefore be far from a real surface's, and so may the line-up where the crystals hardly bond.", "The Fermi level has reached r²SCAN's own conduction band, whose carriers hold it back, so the barriers are less sure. The edges are read just behind the relaxed atoms.", "The joined cell has rearranged, moving an atom of O in CaPtO₃ by 2.2 Å, and another search could end elsewhere.", "The crystals have begun to react or mix, and the values include that. These atoms have lost at least half of their shortest bonds to their own crystal, and are bonded to the other: 5 O of CaPtO₃ (from Pt to Nb) and 2 Pt of CaPtO₃ (from O to Nb)."]}, "run_times": ["structure search with the learned potential PET-MAD and D3 (210 atoms): 762 s on 16 vCPUs (AMD EPYC).", "r²SCAN+rVV10 potentials and edges of a bulk crystal in our DFT code (10 atoms): 5 s on 16 vCPUs (AMD EPYC).", "HSE06 band edges of a bulk crystal in our DFT code (10 atoms): 6 s on 16 vCPUs (AMD EPYC).", "r²SCAN+rVV10 relaxation of a slab in our DFT code, 5 runs (60 to 210 atoms): 133 to 1,102 s each on 16 vCPUs (AMD EPYC, Intel Xeon).", "r²SCAN+rVV10 single point of a slab in our DFT code, 2 runs (210 atoms): 295 to 380 s each on 60 vCPUs (Intel Xeon).", "r²SCAN+rVV10 single point of a slab in our DFT code, 3 runs (60 to 150 atoms): 68 to 235 s each on 16 vCPUs (AMD EPYC)."]}